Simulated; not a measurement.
{"material": "Pna2₁ ZnCl₂(010) on I-43m Ca₄Al₆O₁₃(100)", "family": "junctions of semiconductors and insulators", "design": {"substrate": "Ca4Al6O13", "film": "ZnCl2", "fit": 1}, "method": "One abrupt interface between two stoichiometric slabs in vacuum, at 0 K, with the film strained to the substrate. Indices are on the axes of each space group's standard setting. Each crystal was relaxed beforehand in r²SCAN+rVV10 in VASP. The learned potential PET-MAD ranked its faces and endings, and with D3 chose the arrangement, and but for magnetic metals and some other magnets set the film's thinning and inner displacements and each slab's far face, which DFT holds as they are. r²SCAN+rVV10 in our DFT code (PAW, 480 eV, dipole correction) relaxed up to 6 Å on each side of the interface, and the same atoms of each slab alone, for up to three pairs of endings. The values are those of the pair with the highest work of separation less the cost of its two cuts, which is the potential's less what the bare slabs gain in DFT. Band edges are those of the unstrained bulk crystals in HSE06, plus any spin–orbit shift from r²SCAN in VASP, lined up by the atoms' potentials in each slab's middle, and followed to the interface along any field there.", "check_against_measurements": {"summary": "The valence offsets were compared with published measurements on 103 pairs, whatever face was measured, and the conduction offsets on 40, many of them derived from measured gaps. They were 0.91 and 0.93 eV off (root mean square). Half of the valence offsets were within 0.38 eV, but 19 missed by over 1 eV, and the worst by 3.9 eV. Sorted afterwards, those with a face that is said to be made neutral by a partly filled plane, or with a warning of a field, did no better than predicting no change, and those with a gap of over 6 eV were about 1.2 eV off. The work and the dipole are unchecked. About a fifth of the library was added after this comparison: most of its magnets, ordered alloys and semimetals, every crystal of over 24 atoms, and those with Pr, Nd or a noble gas.", "properties": {"valence offset": {"bar": "missed, with a mean error in a change of 0.92 eV, against a bar of 0.35 and 1.76 for predicting no change", "least_change_taken_as_resolved": "0.95 eV"}, "conduction offset": {"bar": "missed, with a mean error in a change of 0.70 eV, against a bar of 0.35 and 1.42 for predicting no change", "least_change_taken_as_resolved": "0.95 eV"}}}, "warnings": ["Nothing tests how far the two crystals would react in time, or whether this interface could be grown. Other faces, endings or oxygen contents can give very different values."], "caution": "Some of these results are doubtful; see the notes after them.", "substrate": {"formula": "Ca4Al6O13", "space_group": "I-43m", "lattice_lengths_A": [8.784, 8.784, 8.784], "face": "(100)", "cells_in_the_ending": 1, "outer_planes_before_relaxing": "CaO, Al at 1.0 Å, CaO₃ at 1.9 Å, O₂ at 2.4 Å (the cut goes through a plane of Ca₂O₄, and leaves it partly filled, with CaO)", "on_the_relaxed_bare_face": "each element's outermost atom lies at a depth of 0.0 Å for O, 0.1 Å for Ca and 0.6 Å for Al", "hse06_gap_eV": 5.6, "r2scan_rvv10_gap_without_spin_orbit_coupling_eV": 4.43, "spin_orbit_coupling_included": false, "bare_ionisation_energy_eV": 6.26, "bare_electron_affinity_eV": 0.67}, "film": {"formula": "ZnCl2", "space_group": "Pna2_1", "lattice_lengths_A": [6.367, 7.531, 6.056], "face": "(010)", "cells_in_the_ending": 1, "outer_planes_before_relaxing": "ZnCl₂, ZnCl₂ at 1.9 Å", "on_the_relaxed_bare_face": "each element's outermost atom lies at a depth of 0.0 Å for Cl and 1.7 Å for Zn", "note": "The lattice lengths are the unstrained crystal's, and the bare levels the strained film's.", "hse06_gap_eV": 5.57, "r2scan_rvv10_gap_without_spin_orbit_coupling_eV": 4.61, "spin_orbit_coupling_included": true, "bare_ionisation_energy_eV": 9.66, "bare_electron_affinity_eV": 4.1}, "fit": "2 cells of ZnCl₂(010) on 1 of Ca₄Al₆O₁₃(100), with [10-1] along [001], in 77.2 Å² and 175 atoms; the film is strained by +2.6% and −2.5% in the plane and +0.5% along its normal", "values": {"valence_offset_eV": -1.17, "conduction_offset_eV": -1.2, "work_of_separation_J_per_m2": 1.17, "shortest_distance_across_A": 1.89, "interface_dipole_eV": 2.23, "alignment": "staggered (type II), with the lower conduction edge in ZnCl₂ and the higher valence edge in Ca₄Al₆O₁₃"}, "standard_errors": {}, "definitions": {"valence_offset_eV": "The film's valence edge less the substrate's.", "conduction_offset_eV": "The film's conduction edge less the substrate's.", "work_of_separation_J_per_m2": "The energy to part the interface into two relaxed slabs, with the film still strained.", "shortest_distance_across_A": "The shortest distance between an atom of the substrate and one of the film.", "interface_dipole_eV": "How far joining raises the film's levels against the substrate's, from where a common vacuum level puts them."}, "search": ["the learned potential PET-MAD, with D3's dispersion, relaxed 128 placings of 2 pairs of endings, and has a work of separation of 1.26 J/m² for this one", "Ca₄Al₆O₁₃ ends, before relaxing and in one cell of its face, in CaO, Al at 1.0 Å, CaO₃ at 1.9 Å, O₂ at 2.4 Å (the cut goes through a plane of Ca₂O₄, and leaves it partly filled, with CaO)", "ZnCl₂ ends, before relaxing and in one cell of its face, in ZnCl₂, ZnCl₂ at 1.9 Å"], "other_endings": ["in the same DFT with ZnCl₂ ending in another arrangement of the same planes, which ranks 0.26 J/m² behind: valence offset −0.93 eV, conduction offset −0.96 eV, dipole +1.92 eV and work of separation 0.92 J/m², with a bare ionisation energy of 9.12 eV for ZnCl₂ and Zn–O nearest across (its joined cell's furthest atom, of Ca, moved 1.28 Å; less sure, for a rearranged joined cell and a rearranged bare slab)"], "bonding": "shortest distance across 1.89 Å (Zn–O, the film's atom first); contacts within 1.17 times their covalent radii and 0.7 Å of both atoms' shortest: Zn–O 3.9 per nm² at 1.89–2.03 Å, Cl–Al 2.6 per nm² at 2.20–2.44 Å, Cl–Ca 5.2 per nm² at 2.81–3.11 Å", "structure": {"cell_A": [[8.784, 0.0, 0.0], [0.0, 8.784, 0.0], [0.0, 0.0, 56.0]], "symbols": "O Ca Al Ca O O O O O Al Al Al Al O O O O O O O Ca Ca Al Al Ca Ca O O O O O O Al Al Al Al O O O O O O O Ca Ca Al Al Ca Ca O O O O O O Al Al Al Al O O O O O O O Ca Ca Al Al Ca Ca O O O O O O Al Al Al Al O O O O O O O Ca Ca Al Al Ca Ca O O O O O O Al Al Al Al O O O O O O Ca Al Ca O Cl Cl Zn Zn Cl Cl Cl Cl Zn Zn Cl Cl Cl Cl Zn Zn Cl Cl Cl Cl Zn Zn Cl Cl Cl Cl Zn Zn Cl Cl Cl Cl Zn Zn Cl Cl Cl Cl Zn Zn Cl Cl Cl Cl Zn Zn Cl Cl Cl Cl Zn Zn Cl Cl Cl Cl Zn Zn Cl Cl", "substrate_atoms": 115, "positions_from_the_learned_potential_A": [[0.8, 2.04, 7.53], [3.03, 1.89, 7.61], [0.29, 3.56, 8.1], [7.35, 1.17, 8.73], [4.99, 1.2, 8.63], [7.48, 3.46, 8.69], [1.29, 4.85, 8.54], [3.2, 3.09, 9.36], [5.71, 5.69, 9.19], [6.62, 4.37, 9.91], [4.61, 6.43, 10.21], [2.23, 4.42, 9.94], [4.48, 2.11, 10.05], [8.44, 0.33, 10.38], [3.15, 5.72, 10.71], [5.65, 3.17, 10.79], [3.62, 1.18, 11.27], [5.22, 7.58, 11.29], [1.28, 3.7, 11.23], [7.58, 5.14, 11.17], [7.53, 7.42, 11.4], [1.32, 1.42, 11.38], [0.0, 4.4, 12.19], [4.39, 8.78, 12.28], [2.99, 5.71, 13.06], [5.78, 3.04, 13.05], [0.77, 5.64, 13.17], [8.02, 3.18, 13.19], [3.18, 7.94, 13.24], [5.58, 0.81, 13.26], [7.55, 7.55, 13.64], [1.23, 1.23, 13.64], [2.2, 8.78, 14.43], [0.0, 2.2, 14.43], [6.59, 0.0, 14.43], [0.0, 6.59, 14.43], [4.39, 4.39, 14.43], [7.55, 1.23, 15.22], [1.23, 7.55, 15.22], [8.0, 5.62, 15.66], [0.79, 3.16, 15.66], [5.62, 8.0, 15.66], [3.16, 0.79, 15.66], [3.04, 3.04, 15.78], [5.74, 5.74, 15.78], [4.39, 0.0, 16.62], [0.0, 4.39, 16.62], [7.43, 1.35, 17.47], [1.35, 7.43, 17.47], [5.18, 1.23, 17.59], [3.6, 7.55, 17.59], [7.55, 3.6, 17.59], [1.23, 5.18, 17.59], [3.16, 3.16, 18.03], [5.62, 5.62, 18.03], [6.59, 4.39, 18.82], [4.39, 6.59, 18.82], [2.2, 4.39, 18.82], [4.39, 2.2, 18.82], [0.0, 0.0, 18.82], [3.16, 5.62, 19.61], [5.62, 3.16, 19.61], [3.6, 1.23, 20.05], [5.18, 7.55, 20.05], [1.23, 3.6, 20.05], [7.55, 5.18, 20.05], [7.43, 7.43, 20.17], [1.35, 1.35, 20.17], [0.0, 4.39, 21.02], [4.39, 0.0, 21.02], [3.04, 5.74, 21.86], [5.74, 3.04, 21.86], [0.79, 5.62, 21.98], [8.0, 3.16, 21.98], [3.16, 8.0, 21.98], [5.62, 0.79, 21.98], [7.55, 7.55, 22.43], [1.23, 1.23, 22.43], [2.2, 8.78, 23.21], [0.0, 2.2, 23.21], [6.59, 0.0, 23.21], [0.0, 6.59, 23.21], [4.39, 4.39, 23.21], [7.55, 1.23, 24.0], [1.23, 7.55, 24.0], [7.97, 5.6, 24.41], [0.79, 3.2, 24.41], [5.61, 7.97, 24.43], [3.18, 0.76, 24.45], [3.03, 3.02, 24.51], [5.74, 5.72, 24.7], [4.42, 8.78, 25.43], [0.02, 4.42, 25.39], [7.44, 1.41, 26.29], [1.43, 7.44, 26.21], [5.13, 1.21, 26.44], [3.72, 7.58, 26.49], [7.61, 3.69, 26.44], [1.22, 5.2, 26.37], [3.33, 3.38, 26.68], [5.74, 5.69, 27.04], [6.67, 4.39, 27.72], [4.39, 6.55, 27.71], [2.26, 4.47, 27.55], [4.36, 2.29, 27.57], [0.29, 0.23, 27.13], [3.13, 5.68, 28.44], [5.74, 3.06, 28.32], [3.57, 1.68, 29.04], [1.42, 3.45, 28.75], [7.66, 4.93, 29.14], [1.16, 1.03, 28.85], [8.73, 3.64, 29.69], [5.92, 1.77, 30.1], [8.07, 2.07, 29.77], [2.46, 6.43, 48.47], [3.0, 1.49, 48.2], [2.01, 8.32, 47.68], [3.0, 2.82, 46.35], [4.65, 4.38, 46.32], [5.33, 8.17, 46.22], [3.14, 1.59, 44.43], [2.47, 6.59, 44.36], [0.81, 5.03, 44.33], [3.75, 6.5, 42.48], [5.3, 8.17, 42.45], [4.71, 4.45, 42.44], [2.52, 6.65, 40.58], [3.1, 1.58, 40.58], [1.55, 8.69, 40.54], [3.01, 2.85, 38.7], [4.67, 4.4, 38.66], [5.35, 8.19, 38.65], [3.15, 1.6, 36.8], [2.48, 6.6, 36.79], [0.81, 5.04, 36.75], [3.78, 6.55, 34.96], [5.32, 8.22, 34.86], [4.69, 4.45, 34.97], [2.73, 6.62, 32.98], [2.86, 1.4, 32.1], [1.49, 8.5, 32.62], [2.83, 3.09, 30.17], [4.66, 4.27, 31.01], [5.58, 7.71, 29.45], [6.86, 2.04, 48.47], [7.39, 5.88, 48.2], [6.4, 3.93, 47.68], [7.39, 7.21, 46.35], [0.26, 8.77, 46.32], [0.94, 3.78, 46.22], [7.53, 5.98, 44.43], [6.87, 2.2, 44.36], [5.2, 0.64, 44.33], [8.14, 2.11, 42.48], [0.91, 3.78, 42.45], [0.32, 0.06, 42.44], [6.91, 2.25, 40.58], [7.5, 5.97, 40.58], [5.94, 4.3, 40.54], [7.4, 7.24, 38.7], [0.28, 0.01, 38.66], [0.96, 3.8, 38.65], [7.54, 5.99, 36.8], [6.87, 2.21, 36.79], [5.21, 0.65, 36.75], [8.15, 2.05, 34.91], [0.86, 3.75, 34.88], [0.27, 0.01, 34.53], [6.78, 2.28, 33.01], [7.0, 6.16, 32.59], [5.75, 4.33, 33.02], [7.32, 6.38, 30.31], [0.4, 7.82, 30.66], [0.98, 4.23, 31.53]], "relaxed_positions_A": [[0.8, 2.04, 7.53], [3.03, 1.89, 7.61], [0.29, 3.56, 8.1], [7.35, 1.17, 8.73], [4.99, 1.2, 8.63], [7.48, 3.46, 8.69], [1.29, 4.85, 8.54], [3.2, 3.09, 9.36], [5.71, 5.69, 9.19], [6.62, 4.37, 9.91], [4.61, 6.43, 10.21], [2.23, 4.42, 9.94], [4.48, 2.11, 10.05], [8.44, 0.33, 10.38], [3.15, 5.72, 10.71], [5.65, 3.17, 10.79], [3.62, 1.18, 11.27], [5.22, 7.58, 11.29], [1.28, 3.7, 11.23], [7.58, 5.14, 11.17], [7.53, 7.42, 11.4], [1.32, 1.42, 11.38], [0.0, 4.4, 12.19], [4.39, 8.78, 12.28], [2.99, 5.71, 13.06], [5.78, 3.04, 13.05], [0.77, 5.64, 13.17], [8.02, 3.18, 13.19], [3.18, 7.94, 13.24], [5.58, 0.81, 13.26], [7.55, 7.55, 13.64], [1.23, 1.23, 13.64], [2.2, 8.78, 14.43], [0.0, 2.2, 14.43], [6.59, 0.0, 14.43], [0.0, 6.59, 14.43], [4.39, 4.39, 14.43], [7.55, 1.23, 15.22], [1.23, 7.55, 15.22], [8.0, 5.62, 15.66], [0.79, 3.16, 15.66], [5.62, 8.0, 15.66], [3.16, 0.79, 15.66], [3.04, 3.04, 15.78], [5.74, 5.74, 15.78], [4.39, 0.0, 16.62], [0.0, 4.39, 16.62], [7.43, 1.35, 17.47], [1.35, 7.43, 17.47], [5.18, 1.23, 17.59], [3.6, 7.55, 17.59], [7.55, 3.6, 17.59], [1.23, 5.18, 17.59], [3.16, 3.16, 18.03], [5.62, 5.62, 18.03], [6.59, 4.39, 18.82], [4.39, 6.59, 18.82], [2.2, 4.39, 18.82], [4.39, 2.2, 18.82], [0.0, 0.0, 18.82], [3.16, 5.62, 19.61], [5.62, 3.16, 19.61], [3.6, 1.23, 20.05], [5.18, 7.55, 20.05], [1.23, 3.6, 20.05], [7.55, 5.18, 20.05], [7.43, 7.43, 20.17], [1.35, 1.35, 20.17], [0.0, 4.39, 21.02], [4.39, 0.0, 21.02], [3.04, 5.74, 21.86], [5.74, 3.04, 21.86], [0.79, 5.62, 21.98], [8.0, 3.16, 21.98], [3.16, 8.0, 21.98], [5.62, 0.79, 21.98], [7.55, 7.55, 22.43], [1.23, 1.23, 22.43], [2.2, 8.78, 23.21], [0.0, 2.2, 23.21], [6.59, 0.0, 23.21], [0.0, 6.59, 23.21], [4.39, 4.39, 23.21], [7.55, 1.23, 24.0], [1.23, 7.55, 24.0], [7.97, 5.61, 24.42], [0.79, 3.19, 24.42], [5.62, 7.98, 24.45], [3.17, 0.74, 24.47], [3.03, 3.01, 24.48], [5.74, 5.73, 24.67], [4.41, 8.77, 25.45], [0.02, 4.42, 25.4], [7.44, 1.4, 26.27], [1.4, 7.47, 26.2], [5.13, 1.19, 26.47], [3.69, 7.57, 26.51], [7.62, 3.68, 26.45], [1.22, 5.22, 26.38], [3.31, 3.36, 26.67], [5.75, 5.71, 27.02], [6.67, 4.4, 27.71], [4.38, 6.52, 27.7], [2.25, 4.46, 27.54], [4.35, 2.3, 27.57], [0.29, 0.26, 27.15], [3.17, 5.6, 28.46], [5.72, 3.08, 28.32], [3.57, 1.7, 29.06], [1.4, 3.46, 28.74], [7.65, 4.93, 29.15], [1.16, 1.05, 28.87], [8.72, 3.65, 29.7], [5.91, 1.76, 30.08], [8.06, 2.08, 29.81], [2.49, 6.44, 48.44], [3.02, 1.5, 48.17], [2.03, 8.34, 47.65], [3.02, 2.83, 46.32], [4.67, 4.39, 46.29], [5.35, 8.18, 46.19], [3.17, 1.6, 44.4], [2.5, 6.6, 44.33], [0.83, 5.04, 44.3], [3.77, 6.51, 42.45], [5.33, 8.18, 42.42], [4.73, 4.46, 42.41], [2.54, 6.66, 40.55], [3.13, 1.59, 40.55], [1.57, 8.71, 40.51], [3.03, 2.86, 38.67], [4.7, 4.42, 38.63], [5.37, 8.2, 38.62], [3.18, 1.61, 36.77], [2.51, 6.61, 36.76], [0.84, 5.06, 36.72], [3.81, 6.56, 34.92], [5.36, 8.21, 34.85], [4.71, 4.46, 34.98], [2.75, 6.63, 32.95], [2.86, 1.41, 32.12], [1.5, 8.5, 32.59], [2.85, 3.16, 30.14], [4.69, 4.29, 31.02], [5.56, 7.7, 29.48], [6.88, 2.05, 48.44], [7.41, 5.9, 48.17], [6.42, 3.94, 47.65], [7.41, 7.22, 46.32], [0.28, 8.79, 46.29], [0.96, 3.79, 46.19], [7.56, 5.99, 44.4], [6.89, 2.21, 44.33], [5.22, 0.65, 44.3], [8.16, 2.12, 42.45], [0.94, 3.79, 42.42], [0.34, 0.07, 42.41], [6.93, 2.27, 40.55], [7.52, 5.98, 40.55], [5.97, 4.31, 40.51], [7.43, 7.25, 38.67], [0.31, 0.02, 38.63], [0.98, 3.81, 38.62], [7.57, 6.0, 36.77], [6.9, 2.22, 36.76], [5.23, 0.66, 36.72], [8.18, 2.06, 34.87], [0.92, 3.74, 34.88], [0.28, 0.01, 34.51], [6.79, 2.29, 33.02], [7.03, 6.15, 32.59], [5.76, 4.34, 33.02], [7.3, 6.38, 30.3], [0.41, 7.8, 30.65], [1.0, 4.23, 31.54]], "largest_force_eV_per_A": 0.049}, "notes_on_the_results": {"warnings": ["Ca₄Al₆O₁₃'s bare levels, and so the dipole, are those of its partly filled plane, and may be far from a real surface's. So may the line-up, where the crystals hardly bond.", "The joined cell has rearranged, moving an atom of O in Ca₄Al₆O₁₃ by 1.5 Å and an atom of Cl in ZnCl₂ by 1.7 Å, and another search could end elsewhere.", "Alone, the slab of Ca₄Al₆O₁₃ has rearranged, moving an atom of Ca by 1.4 Å, much as in the joined cell. Its bare levels are that slab's, and the work is measured against it.", "Alone, the slab of ZnCl₂ has rearranged, moving an atom of Cl by 3.4 Å. Its bare levels are that slab's, and the work is measured against it."]}, "run_times": ["structure search with the learned potential PET-MAD and D3 (175 atoms): 1,176 s on 16 vCPUs (AMD EPYC).", "r²SCAN+rVV10 potentials and edges of a bulk crystal in our DFT code, 2 runs (12 to 23 atoms): 7 to 21 s each on 16 vCPUs (AMD EPYC, Intel Xeon).", "HSE06 band edges of a bulk crystal in our DFT code, 2 runs (12 to 23 atoms): 11 to 90 s each on 16 vCPUs (AMD EPYC).", "r²SCAN+rVV10 relaxation of a slab in our DFT code, 5 runs (60 to 175 atoms): 37 to 507 s each on 16 vCPUs (AMD EPYC).", "r²SCAN+rVV10 single point of a slab in our DFT code, 5 runs (60 to 175 atoms): 40 to 380 s each on 16 vCPUs (AMD EPYC)."]}